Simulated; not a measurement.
{"formula": "AuSb2F12", "space_group": "P-1", "property": "band gap", "method": {"name": "HSE06, without phonons or spin–orbit coupling, but for the values that name the coupling", "program": "dft", "known_error": "We have no test on such magnets, and in our tests on 44 magnetic insulators of 3d metals HSE06 missed the measured gap by 0.7 eV on average."}, "notes": ["Whether the gap is direct is judged in the zone of the magnetic cell, which is twice as large as the crystal's primitive cell and folds its bands.", "That is with the moments along c, and is only an estimate, since a magnet's band edges may be other states in the two methods.", "The remaining notes are on the crystal's structure and ground state.", "r²SCAN+rVV10 can choose the wrong magnetic order, or give one to a crystal that really has none."], "caution": "The crystal's structure or ground state is in some doubt; see the notes after the results.", "structure": {"cell": {"a": 5.035, "b": 5.234, "c": 8.485, "alpha": 78.66, "beta": 90.27, "gamma": 72.53}, "sites": [["Au", "1a", 0, 0, 0], ["Sb", "2i", 0.2452, 0.5387, 0.7251], ["F", "2i", 0.1247, 0.2431, 0.2741], ["F", "2i", 0.1559, 0.2852, 0.6258], ["F", "2i", 0.1864, 0.3148, 0.9331], ["F", "2i", 0.3222, 0.7634, 0.8718], ["F", "2i", 0.3296, 0.7577, 0.5455], ["F", "2i", 0.379, 0.6736, 0.225]], "relaxed_in": "r²SCAN+rVV10", "starting_structure": "a guess, made by putting other elements into another crystal's structure, and relaxing or resizing it with learned potentials"}, "values": {"band_gap_eV": 3.22, "gap_type": "indirect, but nearly direct", "least_direct_gap_eV": 3.23, "band_gap_with_spin_orbit_eV": 3.06, "sizes_of_the_largest_moments_within_atomic_spheres_μB": {"Au": 0.64}}, "ground_state": {"method": "r²SCAN+rVV10", "program": "dft", "energy_above_hull_meV_per_atom": 0, "band_gap_eV": 1.61, "band_gap_with_spin_orbit_eV": 1.46, "magnetic_order": "antiferromagnetic"}, "notes_on_the_results": {"notes": ["The gap with spin–orbit coupling is HSE06's, less the 0.16 eV that the coupling takes from the gap in r²SCAN+rVV10 on this structure.", "The remaining notes are on the crystal's structure and ground state.", "The ground state's band edges weren't searched for again with spin–orbit coupling, so its gap with that may be too wide."]}, "run_times": {"this_property": ["HSE06 single point with band energies (30 atoms, 24 k-points, bands at 5 k-points, spin-polarised): 92 s on 16 vCPUs (AMD EPYC)."]}}